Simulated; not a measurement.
{"material": "Fd-3m Bi₂Ir₂O₇(110) on Pm-3m RbAu(110)", "family": "metals on semiconductors and insulators", "design": {"substrate": "RbAu", "film": "Bi2Ir2O7", "fit": 1}, "method": "One abrupt interface between two stoichiometric slabs in vacuum, at 0 K, with the film strained to the substrate. Indices are on the axes of each space group's standard setting. Each crystal was relaxed beforehand in r²SCAN+rVV10 in VASP. The learned potential PET-MAD ranked its faces and endings, and with D3 chose the arrangement, and but for magnetic metals and some other magnets set the film's thinning and inner displacements and each slab's far face, which DFT holds as they are. r²SCAN+rVV10 in our DFT code (PAW, 480 eV, dipole correction) relaxed up to 6 Å on each side of the interface, and the same atoms of each slab alone, for up to three pairs of endings. The values are those of the pair with the highest work of separation less the cost of its two cuts, which is the potential's less what the bare slabs gain in DFT. Band edges are those of the unstrained bulk crystals in HSE06, plus any spin–orbit shift from r²SCAN in VASP, lined up by the atoms' potentials in each slab's middle, and followed to the interface along any field there.", "check_against_measurements": {"summary": "The barriers were compared with published measurements on 249 pairs, whatever face was measured and with a pair's two barriers related by its measured gap, and were 0.45 eV off for electrons and 0.53 for holes (root mean square), with the largest misses on wide gaps. Their differences between two substrates under one metal beat predicting none, though for electrons only narrowly without the gaps of over 5 eV, but those between two metals on one substrate didn't: they were 0.44 eV off against 0.38, though 70% of those measured at 0.2 eV or more had the right sign. The works were compared with those of 62 pairs, mostly from liquid drops on ceramics or glass and then raised by 28% (the median by which the solid metals' calculated surface energies exceed their liquids' measured surface tensions), and were 0.76 J/m² too high on average, most of all on nitrides, SiC and diamond, and their differences were worse than predicting none (1.04 against 0.54 J/m²). The dipole is unchecked. Where two metals' barriers were calculated to differ by 0.65 eV or more, the measured difference was typically a third of that, so a ranking of metals is the calculation's, and may not hold in real contacts. The 25 electron barriers that were calculated at 0.6 eV or less, with 1.5 eV or more for holes, were 0.5 eV too low on average. About a fifth of the library was added after this comparison: most of its magnets, ordered alloys and semimetals, every crystal of over 24 atoms, and those with Pr, Nd or a noble gas. Eleven electron barriers with those metals, seven of them Cr's, were then 0.77 eV off, or 0.43 without Cr on BN, which was 2.2 eV too low. Three more were stopped unfinished.", "properties": {"electron barrier": {"bar": "missed, with an error in a change of substrate of 0.63 eV, against a bar of 0.40 and 1.31 for predicting no change", "least_change_taken_as_resolved": "0.65 eV"}, "hole barrier": {"bar": "missed, with an error in a change of substrate of 0.80 eV, against a bar of 0.40 and 1.71 for predicting no change", "least_change_taken_as_resolved": "0.8 eV"}}, "failed": {"a barrier's change between two metals on one substrate": "an error of 0.44 eV, against a bar of 0.40 and 0.38 for predicting no change", "work of separation": "an error in a change of 1.04 J/m², against a bar of 0.45 and 0.54 for predicting no change"}}, "known_limit": "Against measurements of liquid metals on crystals with a gap, this method's works of separation did worse than predicting no change. They are those of ideal, clean faces, and can be many times the measured ones, above all on diamond, SiC and nitrides.", "warnings": ["Nothing tests how far the two crystals would react in time, or whether this interface could be grown. Other faces, endings or oxygen contents can give very different values."], "caution": "Some of these results are doubtful; see the notes after them.", "substrate": {"formula": "RbAu", "space_group": "Pm-3m", "lattice_lengths_A": [4.047, 4.047, 4.047], "face": "(110)", "cells_in_the_ending": 1, "outer_planes_before_relaxing": "RbAu, RbAu at 2.9 Å", "on_the_relaxed_bare_face": "each element's outermost atom lies at a depth of 0.0 Å for Rb and 0.2 Å for Au", "hse06_gap_eV": 0.18, "r2scan_rvv10_gap_without_spin_orbit_coupling_eV": 0.38, "spin_orbit_coupling_included": true, "bare_ionisation_energy_eV": 2.87, "bare_electron_affinity_eV": 2.69}, "film": {"formula": "Bi2Ir2O7", "space_group": "Fd-3m", "lattice_lengths_A": [10.308, 10.308, 10.308], "face": "(110)", "cells_in_the_ending": 1, "outer_planes_before_relaxing": "O₂, BiIr at 0.3 Å, O₂ at 0.6 Å, Bi₂Ir₂O₆ at 2.1 Å (the cut goes through a plane of O₄, and leaves it partly filled, with O₂)", "on_the_relaxed_bare_face": "each element's outermost atom lies at a depth of 0.0 Å for O, 0.1 Å for Bi and 0.4 Å for Ir", "note": "The lattice lengths are the unstrained crystal's, and the bare levels the strained film's.", "bare_work_function_eV": 4.5}, "fit": "1 cell of Bi₂Ir₂O₇(110) on 3 of RbAu(110), with [1-10] along [1-11], in 69.5 Å² and 136 atoms; the film is strained by −3.8% and −3.8% in the plane and +3.5% along its normal", "values": {"electron_barrier_eV": -0.29, "hole_barrier_eV": 0.47, "work_of_separation_J_per_m2": 1.21, "shortest_distance_across_A": 2.64, "interface_dipole_eV": 2.1}, "standard_errors": {"electron_barrier_eV": 0.29, "hole_barrier_eV": 0.29, "interface_dipole_eV": 0.29}, "definitions": {"electron_barrier_eV": "The substrate's conduction edge less the Fermi level.", "hole_barrier_eV": "The Fermi level less the substrate's valence edge.", "work_of_separation_J_per_m2": "The energy to part the interface into two relaxed slabs, with the film still strained.", "shortest_distance_across_A": "The shortest distance between an atom of the substrate and one of the film.", "interface_dipole_eV": "How far joining raises the film's levels against the substrate's, from where a common vacuum level puts them.", "standard_errors": "Rough allowances for tied endings, a field in a slab, charge in r²SCAN's bands or a semimetal's gap on the k-mesh. They aren't statistical, and leave out the method's own error."}, "search": ["the learned potential PET-MAD, with D3's dispersion, relaxed 30 placings of 3 pairs of endings, and has a work of separation of 1.21 J/m² for this one", "RbAu ends, before relaxing and in one cell of its face, in RbAu, RbAu at 2.9 Å", "Bi₂Ir₂O₇ ends, before relaxing and in one cell of its face, in O₂, BiIr at 0.3 Å, O₂ at 0.6 Å, Bi₂Ir₂O₆ at 2.1 Å (the cut goes through a plane of O₄, and leaves it partly filled, with O₂)"], "other_endings": ["in the same DFT with Bi₂Ir₂O₇ ending in O₄, Bi₂Ir₂ at 0.3 Å, O₄ at 0.6 Å, Bi₂Ir₂O₆ at 2.1 Å, which ranks 0.22 J/m² behind: electron barrier 0.00 eV, hole barrier 0.18 eV, dipole +1.77 eV and work of separation 1.09 J/m², with a bare work function of 4.45 eV for Bi₂Ir₂O₇ and Ir–Au nearest across (its joined cell's furthest atom, of Au, moved 3.67 Å; less sure, for charge in r²SCAN's own bands, a negative barrier, a rearranged joined cell and the start of a reaction or of mixing)", "in the same DFT with Bi₂Ir₂O₇ ending in Bi₂Ir₂O₆, O₄ at 1.5 Å, Bi₂Ir₂ at 1.8 Å, O₄ at 2.1 Å, which ranks 0.23 J/m² behind: electron barrier −0.22 eV, hole barrier 0.40 eV, dipole +1.23 eV and work of separation 0.99 J/m², with a bare work function of 3.70 eV for Bi₂Ir₂O₇ and O–Rb nearest across (its joined cell's furthest atom, of Au, moved 1.92 Å; less sure, for charge in r²SCAN's own bands, a negative barrier, a rearranged joined cell and a rearranged bare slab)"], "bonding": "shortest distance across 2.64 Å (Ir–Au, the film's atom first); contacts within 1.17 times their covalent radii and 0.7 Å of both atoms' shortest: Ir–Au 1.4 per nm² at 2.64 Å, O–Rb 14.4 per nm² at 2.64–3.17 Å, Bi–Au 1.4 per nm² at 2.91 Å, Ir–Rb 2.9 per nm² at 3.28–3.44 Å", "structure": {"cell_A": [[4.047, 5.723, 0.0], [-8.093, 5.723, 0.0], [0.0, 0.0, 50.4]], "symbols": "Rb Au Rb Au Rb Au Rb Au Rb Au Rb Au Rb Au Rb Au Rb Au Rb Au Rb Au Rb Au Rb Au Rb Au Rb Au Rb Au Rb Au Rb Au Rb Au Rb Au Rb Au Rb Au Rb Au Rb Au O O Bi Ir O O Bi Bi Ir Ir O O O O O O O O O O Bi Bi Ir Ir O O O O Bi Bi Ir Ir O O O O O O O O O O Bi Bi Ir Ir O O O O Bi Bi Ir Ir O O O O O O O O O O Bi Bi Ir Ir O O O O Bi Bi Ir Ir O O O O O O O O Bi Ir O O", "substrate_atoms": 48, "positions_from_the_learned_potential_A": [[-4.05, 8.59, 6.62], [-2.03, 5.73, 6.8], [-4.05, 5.73, 9.55], [-2.03, 8.59, 9.47], [-4.05, 8.58, 12.36], [-2.02, 5.72, 12.36], [-4.05, 5.72, 15.22], [-2.02, 8.58, 15.22], [-4.05, 8.58, 18.08], [-2.02, 5.72, 18.08], [-4.05, 5.72, 20.94], [-2.02, 8.58, 20.94], [-4.28, 8.81, 23.85], [-1.27, 5.72, 24.22], [0.92, 7.81, 26.92], [-3.73, 5.93, 25.19], [-0.0, 2.87, 6.62], [-6.08, 5.73, 6.8], [-0.0, 0.0, 9.55], [2.02, 2.87, 9.47], [0.0, 2.86, 12.36], [-6.07, 5.72, 12.36], [0.0, 0.0, 15.22], [2.02, 2.86, 15.22], [0.0, 2.86, 18.08], [-6.07, 5.72, 18.08], [0.0, 0.0, 20.94], [2.02, 2.86, 20.94], [-0.04, 2.66, 23.75], [-6.23, 5.61, 23.86], [-1.98, 9.73, 27.72], [-5.91, 7.05, 26.26], [-4.05, 2.87, 6.62], [2.02, 5.73, 6.8], [-0.0, 5.73, 9.55], [-2.03, 2.87, 9.47], [0.0, 8.58, 12.36], [2.02, 5.72, 12.36], [0.0, 5.72, 15.22], [-2.02, 2.86, 15.22], [0.0, 8.58, 18.08], [2.02, 5.72, 18.08], [0.0, 5.72, 20.94], [-2.02, 2.86, 20.94], [-4.03, 3.0, 23.51], [1.45, 5.67, 24.49], [-1.19, 5.04, 27.42], [3.74, 5.9, 25.99], [-4.62, 5.61, 43.77], [-2.91, 8.05, 43.78], [-0.55, 8.86, 43.72], [-2.75, 6.12, 43.44], [-0.84, 6.5, 43.26], [-2.47, 4.19, 43.26], [-3.79, 8.98, 41.89], [-5.81, 6.13, 41.87], [0.25, 6.09, 41.69], [-1.72, 3.3, 41.69], [-1.54, 9.54, 42.01], [-5.85, 8.29, 42.13], [-0.02, 4.19, 41.7], [0.62, 8.03, 41.86], [-3.37, 6.56, 41.65], [-4.09, 11.36, 41.7], [-0.79, 6.56, 40.14], [1.51, 5.61, 40.19], [-0.84, 2.28, 40.19], [-2.51, 4.13, 40.14], [1.37, 3.21, 40.08], [-0.78, 9.02, 39.89], [-2.68, 6.07, 39.85], [3.4, 6.06, 39.87], [-4.57, 5.63, 39.53], [-6.89, 6.54, 39.52], [-4.52, 9.89, 39.51], [-2.89, 8.0, 39.53], [-1.65, 3.19, 37.98], [0.38, 6.06, 37.98], [-5.72, 6.09, 37.98], [-3.71, 8.93, 37.98], [0.47, 3.83, 38.11], [0.25, 8.29, 38.08], [-2.0, 9.88, 38.0], [-5.4, 8.0, 37.96], [2.77, 6.51, 37.98], [-2.04, 5.62, 37.96], [-6.88, 6.53, 36.43], [-4.57, 5.62, 36.43], [-2.88, 7.99, 36.43], [-4.51, 9.88, 36.43], [-0.66, 8.93, 36.1], [1.36, 3.22, 36.1], [3.39, 6.08, 36.1], [-2.68, 6.07, 36.1], [1.5, 5.63, 35.78], [-0.8, 6.53, 35.78], [-2.49, 4.15, 35.78], [-0.86, 2.28, 35.78], [-3.67, 8.89, 34.23], [-5.68, 6.05, 34.24], [0.34, 6.09, 34.23], [-1.69, 3.2, 34.23], [-1.51, 9.52, 34.0], [-5.82, 8.27, 34.14], [0.02, 4.15, 34.22], [0.67, 7.99, 34.25], [-3.31, 6.51, 34.21], [-4.07, 11.34, 34.25], [-0.84, 6.54, 32.71], [1.5, 5.63, 32.69], [-0.89, 2.26, 32.68], [-2.54, 4.15, 32.73], [1.22, 3.28, 32.34], [-0.67, 8.93, 32.13], [-2.67, 6.04, 32.32], [3.39, 6.06, 32.37], [-4.57, 5.57, 32.02], [-6.86, 6.54, 32.11], [-4.54, 9.84, 32.12], [-2.88, 8.0, 32.02], [-1.81, 3.11, 30.37], [0.31, 6.14, 30.41], [-5.83, 6.1, 30.55], [-3.79, 9.01, 30.55], [0.36, 3.83, 30.22], [0.22, 8.18, 29.51], [-2.03, 9.89, 30.46], [-5.55, 8.07, 30.43], [2.78, 6.52, 30.53], [-2.02, 5.59, 30.47], [-6.86, 6.48, 28.95], [-4.49, 9.81, 28.88], [1.52, 3.08, 28.51], [3.32, 6.09, 28.59], [1.36, 5.58, 28.35], [-0.92, 2.42, 28.36]], "relaxed_positions_A": [[-4.05, 8.59, 6.62], [-2.03, 5.73, 6.8], [-4.05, 5.73, 9.55], [-2.03, 8.59, 9.47], [-4.05, 8.58, 12.36], [-2.02, 5.72, 12.36], [-4.05, 5.72, 15.22], [-2.02, 8.58, 15.22], [-4.05, 8.58, 18.08], [-2.02, 5.72, 18.08], [-4.05, 5.72, 20.94], [-2.02, 8.58, 20.94], [-4.21, 8.77, 23.76], [-1.03, 5.71, 24.34], [1.01, 7.68, 26.85], [-3.57, 5.87, 25.05], [-0.0, 2.87, 6.62], [-6.08, 5.73, 6.8], [-0.0, 0.0, 9.55], [2.02, 2.87, 9.47], [0.0, 2.86, 12.36], [-6.07, 5.72, 12.36], [0.0, 0.0, 15.22], [2.02, 2.86, 15.22], [0.0, 2.86, 18.08], [-6.07, 5.72, 18.08], [0.0, 0.0, 20.94], [2.02, 2.86, 20.94], [0.06, 2.68, 23.9], [-6.18, 5.61, 24.01], [-1.94, 9.69, 27.73], [-5.58, 7.11, 26.33], [-4.05, 2.87, 6.62], [2.02, 5.73, 6.8], [-0.0, 5.73, 9.55], [-2.03, 2.87, 9.47], [0.0, 8.58, 12.36], [2.02, 5.72, 12.36], [0.0, 5.72, 15.22], [-2.02, 2.86, 15.22], [0.0, 8.58, 18.08], [2.02, 5.72, 18.08], [0.0, 5.72, 20.94], [-2.02, 2.86, 20.94], [-4.04, 3.0, 23.53], [1.68, 5.72, 24.27], [-1.75, 5.42, 27.77], [3.89, 5.82, 25.97], [-4.61, 5.58, 43.74], [-2.9, 8.02, 43.74], [-0.54, 8.84, 43.69], [-2.74, 6.09, 43.4], [-0.83, 6.47, 43.22], [-2.46, 4.16, 43.22], [-3.78, 8.95, 41.85], [-5.8, 6.11, 41.84], [0.26, 6.06, 41.66], [-1.71, 3.28, 41.65], [-1.53, 9.51, 41.97], [-5.84, 8.27, 42.1], [-0.01, 4.16, 41.66], [0.63, 8.01, 41.82], [-3.36, 6.54, 41.61], [-4.07, 11.33, 41.66], [-0.78, 6.54, 40.1], [1.52, 5.58, 40.15], [-0.83, 2.25, 40.15], [-2.5, 4.1, 40.1], [1.38, 3.18, 40.04], [-0.77, 8.99, 39.86], [-2.66, 6.04, 39.81], [3.42, 6.03, 39.83], [-4.56, 5.6, 39.5], [-6.88, 6.51, 39.48], [-4.51, 9.86, 39.47], [-2.88, 7.97, 39.49], [-1.64, 3.16, 37.94], [0.39, 6.03, 37.94], [-5.71, 6.06, 37.94], [-3.7, 8.9, 37.94], [0.48, 3.81, 38.07], [0.26, 8.26, 38.04], [-1.99, 9.86, 37.96], [-5.39, 7.97, 37.92], [2.78, 6.49, 37.94], [-2.03, 5.59, 37.92], [-6.87, 6.5, 36.39], [-4.55, 5.6, 36.39], [-2.87, 7.97, 36.39], [-4.5, 9.85, 36.39], [-0.64, 8.9, 36.07], [1.37, 3.19, 36.07], [3.4, 6.05, 36.07], [-2.67, 6.05, 36.06], [1.51, 5.6, 35.75], [-0.79, 6.5, 35.74], [-2.48, 4.12, 35.74], [-0.85, 2.25, 35.74], [-3.64, 8.88, 34.18], [-5.66, 6.02, 34.19], [0.35, 6.07, 34.21], [-1.69, 3.19, 34.2], [-1.49, 9.5, 33.95], [-5.79, 8.25, 34.12], [0.02, 4.14, 34.17], [0.67, 7.98, 34.26], [-3.3, 6.48, 34.18], [-4.05, 11.31, 34.23], [-0.82, 6.55, 32.7], [1.52, 5.62, 32.67], [-0.89, 2.25, 32.63], [-2.52, 4.15, 32.7], [1.23, 3.27, 32.3], [-0.69, 8.95, 32.01], [-2.66, 6.05, 32.31], [3.41, 6.04, 32.36], [-4.57, 5.59, 31.97], [-6.85, 6.54, 32.13], [-4.53, 9.82, 32.13], [-2.87, 8.0, 31.99], [-1.77, 3.07, 30.35], [0.32, 6.13, 30.41], [-5.88, 6.14, 30.52], [-3.84, 9.02, 30.52], [0.31, 3.83, 30.25], [0.16, 8.12, 29.43], [-2.1, 9.92, 30.48], [-5.58, 8.09, 30.43], [2.78, 6.51, 30.51], [-2.02, 5.64, 30.45], [-6.91, 6.52, 28.94], [-4.52, 9.82, 28.89], [1.45, 3.11, 28.42], [3.31, 6.06, 28.53], [1.33, 5.51, 28.38], [-0.91, 2.42, 28.35]], "largest_force_eV_per_A": 0.054}, "notes_on_the_results": {"warnings": ["The Fermi level has reached r²SCAN's own conduction band, whose carriers hold it back, so the barriers are less sure. The edges are read just behind the relaxed atoms.", "A negative barrier's size isn't reliable, since the edges were corrected after the charge had settled, and the k-mesh misses the band's extremum. It means that there is little or no barrier, and that the other is about the gap.", "The joined cell has rearranged, moving an atom of Rb in RbAu by 3.9 Å, and another search could end elsewhere.", "The crystals have begun to react or mix, and the values include that. These atoms have lost at least half of their shortest bonds to their own crystal, and are bonded to the other: 1 Rb of RbAu (from Au to O)."]}, "run_times": ["structure search with the learned potential PET-MAD and D3 (136 atoms): 555 s on 16 vCPUs (Intel Xeon).", "r²SCAN+rVV10 potentials and edges of a bulk crystal in our DFT code (2 atoms): 3 s on 16 vCPUs (AMD EPYC).", "HSE06 band edges of a bulk crystal in our DFT code (2 atoms): 4 s on 16 vCPUs (AMD EPYC).", "r²SCAN+rVV10 relaxation of a slab in our DFT code, 7 runs (48 to 136 atoms): 55 to 678 s each on 16 vCPUs (Intel Xeon).", "r²SCAN+rVV10 single point of a slab in our DFT code, 3 runs (136 atoms): 208 to 304 s each on 60 vCPUs (AMD EPYC, Intel Xeon).", "r²SCAN+rVV10 single point of a slab in our DFT code, 4 runs (48 to 88 atoms): 91 to 224 s each on 16 vCPUs (Intel Xeon)."]}